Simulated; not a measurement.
{"material": "P-3m1 HfS₂(0001) on I4₁/amd TiO₂(101)", "family": "junctions of semiconductors and insulators", "design": {"substrate": "TiO2 I4_1/amd", "film": "HfS2", "fit": 1}, "method": "One abrupt interface between two stoichiometric slabs in vacuum, at 0 K, with the film strained to the substrate. Indices are on the axes of each space group's standard setting. Each crystal was relaxed beforehand in r²SCAN+rVV10 in VASP. The learned potential PET-MAD ranked its faces and endings, and with D3 chose the arrangement, and but for magnetic metals and some other magnets set the film's thinning and inner displacements and each slab's far face, which DFT holds as they are. r²SCAN+rVV10 in our DFT code (PAW, 480 eV, dipole correction) relaxed up to 6 Å on each side of the interface, and the same atoms of each slab alone, for up to three pairs of endings. The values are those of the pair with the highest work of separation less the cost of its two cuts, which is the potential's less what the bare slabs gain in DFT. Band edges are those of the unstrained bulk crystals in HSE06, plus any spin–orbit shift from r²SCAN in VASP, lined up by the atoms' potentials in each slab's middle, and followed to the interface along any field there.", "check_against_measurements": {"summary": "The valence offsets were compared with published measurements on 103 pairs, whatever face was measured, and the conduction offsets on 40, many of them derived from measured gaps. They were 0.91 and 0.93 eV off (root mean square). Half of the valence offsets were within 0.38 eV, but 19 missed by over 1 eV, and the worst by 3.9 eV. Sorted afterwards, those with a face that is said to be made neutral by a partly filled plane, or with a warning of a field, did no better than predicting no change, and those with a gap of over 6 eV were about 1.2 eV off. The work and the dipole are unchecked. About a fifth of the library was added after this comparison: most of its magnets, ordered alloys and semimetals, every crystal of over 24 atoms, and those with Pr, Nd or a noble gas.", "properties": {"valence offset": {"bar": "missed, with a mean error in a change of 0.92 eV, against a bar of 0.35 and 1.76 for predicting no change", "least_change_taken_as_resolved": "0.95 eV"}, "conduction offset": {"bar": "missed, with a mean error in a change of 0.70 eV, against a bar of 0.35 and 1.42 for predicting no change", "least_change_taken_as_resolved": "0.95 eV"}}}, "known_limit": "Our DFT code often warns that a k-mesh, which is shifted off Γ, lacks the crystal's symmetry. For 107 bulk crystals with that warning, the HSE06 gaps were within 0.1 eV of VASP's. Its effect on the slabs is untested.", "warnings": ["Nothing tests how far the two crystals would react in time, or whether this interface could be grown. Other faces, endings or oxygen contents can give very different values."], "substrate": {"formula": "TiO2", "space_group": "I4_1/amd", "lattice_lengths_A": [3.785, 3.785, 9.516], "face": "(101)", "cells_in_the_ending": 1, "outer_planes_before_relaxing": "O, TiO at 0.8 Å, TiO at 1.5 Å, O at 2.3 Å", "on_the_relaxed_bare_face": "each element's outermost atom lies at a depth of 0.0 Å for O and 0.8 Å for Ti", "hse06_gap_eV": 3.59, "r2scan_rvv10_gap_without_spin_orbit_coupling_eV": 2.48, "spin_orbit_coupling_included": false, "bare_ionisation_energy_eV": 8.53, "bare_electron_affinity_eV": 4.94}, "film": {"formula": "HfS2", "space_group": "P-3m1", "lattice_lengths_A": [3.63, 3.63, 5.885], "face": "(0001)", "cells_in_the_ending": 1, "outer_planes_before_relaxing": "S, Hf at 1.4 Å, S at 2.9 Å", "on_the_relaxed_bare_face": "each element's outermost atom lies at a depth of 0.0 Å for S and 1.4 Å for Hf", "note": "The lattice lengths are the unstrained crystal's, and the bare levels the strained film's.", "hse06_gap_eV": 1.85, "r2scan_rvv10_gap_without_spin_orbit_coupling_eV": 1.33, "spin_orbit_coupling_included": true, "bare_ionisation_energy_eV": 6.87, "bare_electron_affinity_eV": 5.02}, "fit": "5 cells of HfS₂(0001) on 3 of TiO₂(101), with [11-20] along [010], in 58.2 Å² and 168 atoms; the film is strained by +4.3% and −2.3% in the plane and −0.3% along its normal", "values": {"valence_offset_eV": 1.61, "conduction_offset_eV": -0.13, "work_of_separation_J_per_m2": 0.27, "shortest_distance_across_A": 2.79, "interface_dipole_eV": -0.05, "alignment": "between types I and II, as the two conduction edges are nearly level"}, "standard_errors": {}, "definitions": {"valence_offset_eV": "The film's valence edge less the substrate's.", "conduction_offset_eV": "The film's conduction edge less the substrate's.", "work_of_separation_J_per_m2": "The energy to part the interface into two relaxed slabs, with the film still strained.", "shortest_distance_across_A": "The shortest distance between an atom of the substrate and one of the film.", "interface_dipole_eV": "How far joining raises the film's levels against the substrate's, from where a common vacuum level puts them."}, "search": ["the learned potential PET-MAD, with D3's dispersion, relaxed 32 placings, and has a work of separation of 0.32 J/m² for this one", "TiO₂ ends, before relaxing and in one cell of its face, in O, TiO at 0.8 Å, TiO at 1.5 Å, O at 2.3 Å", "HfS₂ ends, before relaxing and in one cell of its face, in S, Hf at 1.4 Å, S at 2.9 Å"], "other_endings": [], "bonding": "shortest distance across 2.79 Å (S–O, the film's atom first); contacts within 1.17 times their covalent radii and 0.7 Å of both atoms' shortest: none", "structure": {"cell_A": [[3.785, 0.0, 0.0], [-1.893, 15.362, 0.0], [0.0, 0.0, 56.0]], "symbols": "O Ti O O Ti O O Ti O O Ti O O Ti O O Ti O O Ti O O Ti O O Ti O O Ti O O Ti O O Ti O O Ti O O Ti O O Ti O O Ti O O Ti O O Ti O O Ti O O Ti O O Ti O O Ti O O Ti O O Ti O O Ti O O Ti O O Ti O O Ti O O Ti O O Ti O O Ti O O Ti O O Ti O O Ti O O Ti O O Ti O S Hf S S Hf S S Hf S S Hf S S Hf S S Hf S S Hf S S Hf S S Hf S S Hf S S Hf S S Hf S S Hf S S Hf S S Hf S S Hf S S Hf S S Hf S S Hf S S Hf S", "substrate_atoms": 108, "positions_from_the_learned_potential_A": [[-0.0, 0.95, 6.6], [-0.0, 2.56, 7.46], [1.89, 3.06, 7.24], [-0.0, 4.52, 8.01], [1.88, 4.89, 8.03], [-0.0, 1.63, 8.97], [1.89, 4.5, 10.06], [0.0, 1.14, 10.86], [1.89, 1.54, 10.99], [-0.0, 3.02, 11.54], [1.89, 3.39, 11.69], [-0.0, 0.11, 12.42], [1.89, 3.05, 13.59], [1.89, 4.9, 14.33], [1.89, 0.14, 14.47], [-0.0, 1.62, 15.06], [1.89, 1.99, 15.21], [1.89, 3.83, 15.94], [1.89, 1.65, 17.11], [1.89, 3.5, 17.84], [0.0, 3.86, 17.99], [-0.0, 0.22, 18.58], [1.89, 0.59, 18.72], [1.89, 2.43, 19.46], [1.89, 0.25, 20.63], [1.89, 2.1, 21.36], [0.0, 2.45, 21.48], [1.9, 3.94, 22.05], [0.02, 4.33, 22.17], [1.9, 0.98, 22.98], [-0.0, 3.86, 24.05], [1.9, 0.61, 25.01], [0.0, 0.98, 25.04], [1.89, 2.45, 25.76], [0.0, 2.94, 25.57], [0.0, 4.56, 26.4], [1.89, 6.07, 6.6], [1.89, 7.68, 7.46], [-0.0, 8.18, 7.24], [1.89, 9.64, 8.01], [-0.01, 10.01, 8.03], [1.89, 6.75, 8.97], [-0.0, 9.62, 10.06], [1.9, 6.26, 10.86], [0.0, 6.66, 10.99], [1.89, 8.14, 11.54], [0.0, 8.51, 11.69], [1.89, 5.23, 12.42], [0.0, 8.17, 13.59], [0.0, 10.02, 14.33], [0.0, 5.26, 14.47], [1.89, 6.74, 15.06], [0.0, 7.11, 15.21], [0.0, 8.95, 15.94], [0.0, 6.77, 17.11], [0.0, 8.62, 17.84], [1.89, 8.99, 17.99], [1.89, 5.34, 18.58], [0.0, 5.71, 18.72], [0.0, 7.55, 19.46], [0.0, 5.38, 20.63], [0.0, 7.22, 21.36], [1.89, 7.58, 21.48], [0.0, 9.06, 22.08], [1.89, 9.46, 22.2], [0.0, 6.11, 22.98], [1.89, 8.98, 24.1], [-0.0, 5.76, 24.99], [1.89, 6.14, 25.04], [0.0, 7.57, 25.84], [1.89, 8.08, 25.65], [1.89, 9.73, 26.44], [-0.0, 11.19, 6.6], [-0.0, 12.8, 7.46], [1.89, 13.3, 7.24], [-0.0, 14.76, 8.01], [1.88, 15.13, 8.03], [-0.0, 11.87, 8.97], [1.89, 14.74, 10.06], [0.0, 11.38, 10.86], [1.89, 11.78, 10.99], [0.0, 13.26, 11.54], [1.89, 13.63, 11.69], [0.0, 10.35, 12.42], [1.89, 13.29, 13.59], [1.89, 15.14, 14.33], [1.89, 10.38, 14.47], [0.0, 11.86, 15.06], [1.89, 12.23, 15.21], [1.89, 14.07, 15.94], [1.89, 11.9, 17.11], [1.89, 13.74, 17.84], [0.0, 14.11, 17.99], [0.0, 10.46, 18.58], [1.89, 10.83, 18.72], [1.89, 12.67, 19.46], [1.89, 10.5, 20.63], [1.89, 12.34, 21.36], [-0.0, 12.7, 21.48], [1.89, 14.18, 22.07], [0.01, 14.58, 22.19], [1.89, 11.22, 22.98], [-0.0, 14.1, 24.09], [1.89, 10.87, 25.0], [0.0, 11.25, 25.02], [1.89, 12.69, 25.83], [0.0, 13.18, 25.63], [0.01, 14.81, 26.45], [1.94, 0.2, 49.4], [0.04, 1.19, 47.98], [1.94, 14.48, 46.56], [1.94, 0.09, 43.55], [0.05, 1.08, 42.13], [1.94, 14.37, 40.7], [1.94, 0.09, 37.68], [0.05, 1.08, 36.26], [1.94, 14.37, 34.84], [0.03, 15.28, 31.81], [0.03, 0.94, 30.42], [1.93, 14.27, 28.96], [1.94, 12.49, 49.4], [0.04, 13.48, 47.98], [0.04, 11.4, 46.56], [1.94, 12.38, 43.55], [0.05, 13.37, 42.13], [0.05, 11.29, 40.7], [1.94, 12.38, 37.68], [0.05, 13.37, 36.26], [0.05, 11.29, 34.84], [1.93, 12.2, 31.71], [0.04, 13.24, 30.34], [0.03, 11.21, 28.81], [0.05, 9.42, 49.4], [1.94, 10.41, 47.98], [1.94, 8.33, 46.56], [0.05, 9.31, 43.55], [1.94, 10.3, 42.13], [1.94, 8.22, 40.7], [0.05, 9.31, 37.68], [1.94, 10.3, 36.26], [1.94, 8.22, 34.84], [0.03, 9.26, 31.68], [1.93, 10.17, 30.21], [1.93, 7.98, 28.94], [1.94, 6.35, 49.4], [0.04, 7.34, 47.98], [0.04, 5.26, 46.56], [1.94, 6.23, 43.55], [0.05, 7.23, 42.13], [0.05, 5.15, 40.7], [1.94, 6.23, 37.68], [0.05, 7.23, 36.26], [0.05, 5.15, 34.84], [1.93, 6.15, 31.9], [0.03, 7.08, 30.45], [0.04, 4.97, 29.15], [0.05, 3.28, 49.4], [1.94, 4.26, 47.98], [1.94, 2.19, 46.56], [0.05, 3.16, 43.55], [1.94, 4.16, 42.13], [1.94, 2.08, 40.7], [0.05, 3.16, 37.68], [1.94, 4.16, 36.26], [1.94, 2.08, 34.84], [0.04, 2.97, 31.92], [1.93, 4.01, 30.55], [1.93, 1.98, 29.03]], "relaxed_positions_A": [[-0.0, 0.95, 6.6], [-0.0, 2.56, 7.46], [1.89, 3.06, 7.24], [-0.0, 4.52, 8.01], [1.88, 4.89, 8.03], [-0.0, 1.63, 8.97], [1.89, 4.5, 10.06], [0.0, 1.14, 10.86], [1.89, 1.54, 10.99], [0.0, 3.02, 11.54], [1.89, 3.39, 11.69], [0.0, 0.11, 12.42], [1.89, 3.05, 13.59], [1.89, 4.9, 14.33], [1.89, 0.14, 14.47], [0.0, 1.62, 15.06], [1.89, 1.99, 15.21], [1.89, 3.83, 15.94], [1.89, 1.65, 17.11], [1.89, 3.5, 17.84], [0.0, 3.86, 17.99], [0.0, 0.22, 18.58], [1.89, 0.59, 18.72], [1.89, 2.43, 19.46], [1.89, 0.25, 20.63], [1.89, 2.1, 21.36], [0.0, 2.45, 21.49], [1.89, 3.94, 22.06], [0.0, 4.34, 22.18], [1.89, 0.98, 22.99], [-0.0, 3.87, 24.06], [1.89, 0.61, 25.01], [0.0, 0.98, 25.05], [1.89, 2.45, 25.76], [0.0, 2.95, 25.57], [-0.0, 4.56, 26.4], [1.89, 6.07, 6.6], [1.89, 7.68, 7.46], [-0.0, 8.18, 7.24], [1.89, 9.64, 8.01], [-0.01, 10.01, 8.03], [1.89, 6.75, 8.97], [-0.0, 9.62, 10.06], [1.9, 6.26, 10.86], [0.0, 6.66, 10.99], [1.89, 8.14, 11.54], [0.0, 8.51, 11.69], [1.89, 5.23, 12.42], [0.0, 8.17, 13.59], [0.0, 10.02, 14.33], [0.0, 5.26, 14.47], [1.89, 6.74, 15.06], [0.0, 7.11, 15.21], [0.0, 8.95, 15.94], [0.0, 6.77, 17.11], [0.0, 8.62, 17.84], [1.89, 8.99, 17.99], [1.89, 5.34, 18.58], [0.0, 5.71, 18.72], [0.0, 7.55, 19.46], [0.0, 5.38, 20.63], [0.0, 7.22, 21.36], [1.89, 7.58, 21.49], [0.0, 9.06, 22.08], [1.89, 9.46, 22.2], [0.0, 6.11, 22.98], [1.89, 8.98, 24.1], [-0.0, 5.76, 24.99], [1.89, 6.14, 25.04], [0.0, 7.57, 25.83], [1.89, 8.09, 25.65], [1.89, 9.73, 26.44], [-0.0, 11.19, 6.6], [-0.0, 12.8, 7.46], [1.89, 13.3, 7.24], [-0.0, 14.76, 8.01], [1.88, 15.13, 8.03], [-0.0, 11.87, 8.97], [1.89, 14.74, 10.06], [0.0, 11.38, 10.86], [1.89, 11.78, 10.99], [0.0, 13.26, 11.54], [1.89, 13.63, 11.69], [0.0, 10.35, 12.42], [1.89, 13.29, 13.59], [1.89, 15.14, 14.33], [1.89, 10.38, 14.47], [0.0, 11.86, 15.06], [1.89, 12.23, 15.21], [1.89, 14.07, 15.94], [1.89, 11.9, 17.11], [1.89, 13.74, 17.84], [0.0, 14.11, 17.99], [0.0, 10.46, 18.58], [1.89, 10.83, 18.72], [1.89, 12.67, 19.46], [1.89, 10.5, 20.63], [1.89, 12.34, 21.36], [0.0, 12.7, 21.49], [1.89, 14.18, 22.08], [0.0, 14.58, 22.19], [1.89, 11.23, 22.98], [0.0, 14.1, 24.1], [1.89, 10.88, 25.0], [0.0, 11.25, 25.02], [1.89, 12.69, 25.82], [0.0, 13.19, 25.63], [0.0, 14.81, 26.45], [1.93, 0.19, 49.42], [0.03, 1.18, 48.01], [1.93, 14.47, 46.59], [1.93, 0.08, 43.57], [0.04, 1.07, 42.15], [1.93, 14.36, 40.73], [1.93, 0.08, 37.7], [0.04, 1.07, 36.28], [1.93, 14.36, 34.86], [0.03, 15.27, 31.85], [0.04, 0.94, 30.46], [1.93, 14.27, 28.98], [1.93, 12.48, 49.42], [0.03, 13.47, 48.01], [0.03, 11.39, 46.59], [1.93, 12.37, 43.57], [0.04, 13.36, 42.15], [0.04, 11.28, 40.73], [1.93, 12.37, 37.7], [0.04, 13.36, 36.28], [0.04, 11.28, 34.86], [1.93, 12.2, 31.74], [0.03, 13.24, 30.36], [0.03, 11.2, 28.84], [0.04, 9.41, 49.42], [1.93, 10.4, 48.01], [1.93, 8.32, 46.59], [0.04, 9.3, 43.57], [1.93, 10.29, 42.15], [1.93, 8.21, 40.73], [0.04, 9.3, 37.7], [1.93, 10.29, 36.28], [1.93, 8.21, 34.86], [0.03, 9.25, 31.72], [1.93, 10.17, 30.24], [1.93, 7.98, 28.97], [1.93, 6.34, 49.42], [0.03, 7.33, 48.01], [0.03, 5.25, 46.59], [1.93, 6.22, 43.57], [0.04, 7.22, 42.15], [0.04, 5.14, 40.73], [1.93, 6.22, 37.7], [0.04, 7.22, 36.28], [0.04, 5.14, 34.86], [1.93, 6.14, 31.93], [0.04, 7.08, 30.48], [0.04, 4.97, 29.17], [0.04, 3.27, 49.42], [1.93, 4.25, 48.01], [1.93, 2.18, 46.59], [0.04, 3.15, 43.57], [1.93, 4.15, 42.15], [1.93, 2.07, 40.73], [0.04, 3.15, 37.7], [1.93, 4.15, 36.28], [1.93, 2.07, 34.86], [0.04, 2.97, 31.96], [1.93, 4.01, 30.57], [1.93, 1.98, 29.07]], "largest_force_eV_per_A": 0.027}, "run_times": ["structure search with the learned potential PET-MAD and D3 (168 atoms): 323 s on 16 vCPUs (AMD EPYC).", "r²SCAN+rVV10 potentials and edges of a bulk crystal in our DFT code, 2 runs (3 to 6 atoms): 5 to 7 s each on 16 vCPUs (AMD EPYC, Intel Xeon).", "HSE06 band edges of a bulk crystal in our DFT code, 2 runs (3 to 6 atoms): 8 s each on 16 vCPUs (AMD EPYC).", "r²SCAN+rVV10 relaxation of a slab in our DFT code, 3 runs (60 to 168 atoms): 45 to 363 s each on 16 vCPUs (AMD EPYC).", "r²SCAN+rVV10 single point of a slab in our DFT code, 3 runs (60 to 168 atoms): 50 to 278 s each on 16 vCPUs (AMD EPYC, Intel Xeon)."]}